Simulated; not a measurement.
{"material": "amorphous Ge₃₀S₅₈.₈Te₁₁.₂", "family": "chalcogenide glasses", "design": {"Ge": 30, "As": 0, "Sb": 0, "Si": 0, "Ga": 0, "chalcogens": {"S": 84, "Te": 16}}, "nominal_atomic_percent": {"Ge": 30, "S": 58.8, "Te": 11.2}, "method": "One small cell of this glass, which a learned potential quenched from the melt. r²SCAN-D3 in the DFT code relaxed the atoms without spin, in a cell whose volume the potential had set, and HSE06 was run on the result. A gap lies between a cell's highest filled and lowest empty levels at Γ. The gap without tail states leaves about four orbitals per hundred atoms out of each band. The formation energy is from the elements' crystals, with no correction. The quench is many orders of magnitude faster than any real melt's, and the glass has no hydrogen or pores, so a deposited film may be denser or lighter. This composition may crystallise or unmix when it is really melted. In tests r²SCAN-D3 lowered the potential's resting cells by 20 to 75 meV/atom, so the potential's structures are approximate.", "check_against_measurements": "None of these values has been checked against measurements.", "atoms_in_the_cell": {"Ge": 24, "S": 47, "Te": 9}, "shows_crystalline_order": false, "formation_energy_ev_per_atom": -0.218, "r2scan_gap_ev": 1.207, "r2scan_gap_without_tail_states_ev": 1.942, "hse06_gap_ev": 1.733, "hse06_gap_without_tail_states_ev": 2.517, "relaxation": {"converged": true, "steps": 22, "energy_change_ev": -2.21, "largest_force_left_ev_per_angstrom": 0.053}, "structure_from_the_learned_potential": {"cubic_cell_side_angstrom": 13.555, "positions_angstrom": {"Ge": [[4.288, 1.746, 2.725], [3.3, 6.542, 6.154], [13.037, 5.526, 9.797], [5.546, 3.35, 0.549], [6.356, 6.507, 12.687], [1.741, 7.374, 9.341], [4.06, 1.859, 9.126], [0.261, 12.183, 0.78], [9.33, 6.175, 4.793], [4.352, 13.181, 5.299], [12.718, 3.244, 12.31], [11.593, 2.406, 9.847], [11.744, 8.329, 3.338], [12.159, 11.094, 10.035], [9.058, 7.653, 1.304], [0.714, 9.727, 11.952], [3.12, 11.495, 7.552], [12.778, 3.956, 2.068], [5.717, 3.704, 10.836], [11.427, 11.889, 2.757], [10.471, 2.986, 3.6], [7.438, 9.712, 12.42], [3.922, 2.964, 5.91], [1.206, 6.776, 3.572]], "S": [[7.012, 2.915, 12.479], [0.658, 11.662, 10.794], [2.25, 13.033, 5.992], [3.34, 7.955, 7.911], [8.628, 9.777, 0.759], [2.551, 2.54, 7.614], [1.661, 5.157, 9.501], [12.781, 5.484, 12.051], [3.329, 7.128, 2.935], [4.905, 4.963, 6.198], [5.569, 8.582, 12.851], [10.569, 4.153, 1.685], [13.115, 7.599, 8.857], [8.502, 6.184, 13.257], [4.881, 5.471, 0.45], [6.034, 5.892, 10.548], [3.711, 2.064, 0.602], [9.044, 3.944, 5.009], [6.957, 11.837, 11.908], [11.525, 6.563, 4.692], [10.581, 12.581, 10.563], [13.544, 12.37, 3.144], [10.592, 2.685, 11.849], [3.626, 2.969, 11.05], [11.305, 7.618, 1.273], [12.66, 3.075, 4.119], [2.749, 2.735, 4.024], [8.723, 6.893, 6.846], [11.602, 4.28, 8.617], [6.163, 2.654, 8.919], [4.018, 8.057, 4.638], [0.594, 5.667, 1.731], [4.48, 13.097, 3.074], [13.55, 2.409, 0.635], [11.539, 11.61, 0.56], [8.018, 7.15, 3.244], [6.237, 2.859, 2.62], [0.334, 8.833, 3.675], [5.55, 1.411, 5.925], [1.269, 5.773, 5.587], [10.568, 10.155, 3.937], [5.145, 11.376, 6.337], [8.453, 8.944, 10.567], [1.205, 10.037, 0.521], [0.11, 2.093, 10.615], [2.353, 8.354, 11.258], [12.335, 10.787, 7.823]], "Te": [[9.677, 0.374, 3.331], [12.817, 13.073, 7.25], [11.824, 8.969, 11.478], [6.992, 8.523, 6.543], [8.932, 0.801, 0.651], [7.04, 10.032, 8.913], [3.98, 12.929, 9.715], [10.409, 0.424, 8.533], [6.644, 12.831, 0.534]]}}, "structure_relaxed_by_dft": {"cubic_cell_side_angstrom": 13.555, "positions_angstrom": {"Ge": [[4.056, 1.849, 2.761], [2.981, 6.695, 6.028], [13.161, 5.486, 9.475], [5.201, 3.324, 0.501], [5.892, 6.527, 12.919], [1.64, 7.525, 9.222], [4.202, 1.9, 9.128], [0.156, 12.371, 0.669], [9.12, 6.05, 5.167], [4.694, 13.258, 5.378], [12.472, 3.234, 11.95], [11.811, 2.406, 9.303], [11.442, 8.341, 3.559], [12.798, 11.268, 9.597], [8.568, 7.593, 1.799], [0.88, 10.064, 11.876], [4.93, 11.22, 7.894], [12.505, 3.834, 1.941], [5.58, 3.877, 10.82], [11.575, 11.751, 2.775], [10.314, 2.875, 3.636], [7.258, 9.541, 12.88], [3.726, 3.116, 5.905], [0.978, 6.692, 3.389]], "S": [[6.77, 3.007, 12.523], [1.055, 11.982, 10.668], [3.088, 12.04, 6.458], [3.053, 8.221, 7.669], [7.97, 9.697, 1.437], [2.525, 2.314, 7.599], [1.822, 5.312, 9.346], [12.587, 5.446, 11.669], [3.114, 7.028, 2.816], [4.585, 5.144, 6.302], [5.223, 8.619, 13.057], [10.277, 4.078, 1.768], [13.027, 7.548, 8.653], [7.918, 6.077, 0.282], [4.241, 5.309, 0.225], [5.961, 6.049, 10.737], [3.428, 1.949, 0.635], [9.008, 3.754, 5.196], [7.074, 11.601, 12.08], [11.229, 6.766, 5.135], [10.957, 12.572, 9.6], [0.057, 12.348, 3.135], [10.478, 2.605, 11.091], [3.544, 3.012, 10.978], [10.784, 7.543, 1.583], [12.54, 2.89, 3.957], [2.565, 2.948, 4.015], [8.297, 6.137, 7.252], [11.948, 4.256, 8.07], [6.111, 3.086, 8.827], [3.551, 8.187, 4.455], [0.34, 5.514, 1.593], [4.138, 13.23, 3.225], [13.083, 2.363, 0.346], [11.415, 11.418, 0.665], [7.713, 7.144, 3.835], [6.0, 2.943, 2.553], [0.06, 8.723, 3.496], [5.5, 1.741, 5.864], [1.035, 5.762, 5.447], [10.533, 10.289, 4.18], [6.262, 11.902, 6.034], [8.553, 8.385, 11.448], [1.395, 10.312, 0.41], [0.169, 2.152, 10.44], [2.305, 8.476, 11.117], [13.326, 10.969, 7.414]], "Te": [[9.523, 0.297, 3.321], [0.875, 13.104, 7.182], [11.936, 9.585, 11.343], [7.005, 8.155, 7.661], [8.869, 0.795, 0.692], [8.542, 9.621, 9.345], [4.777, 13.09, 9.827], [11.235, 0.466, 7.715], [6.556, 12.951, 0.443]]}}, "run_times": ["a learned potential's quench at 0.5 K/ps in LAMMPS, 4 melts to a run, 4 runs (400 to 401 atoms): 5,592 to 7,645 s each on 4 vCPUs (AMD EPYC).", "a learned potential's quench of 6 small cells in LAMMPS (80 atoms): 206 s on 4 vCPUs (AMD EPYC).", "r²SCAN-D3 relaxation, 6 runs (80 atoms): 102 to 468 s each on 16 vCPUs (AMD EPYC, Intel Xeon).", "r²SCAN-D3 single point, 6 runs (80 atoms): 7 to 22 s each on 16 vCPUs (AMD EPYC, Intel Xeon).", "HSE06 single point, 6 runs (80 atoms): 17 to 56 s each on 16 vCPUs (AMD EPYC, Intel Xeon)."]}